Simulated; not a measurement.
{"material": "Fd-3m PrPt₂(110) on F-43m SiGe(110)", "family": "metals on semiconductors and insulators", "design": {"substrate": "SiGe", "film": "PrPt2", "fit": 1}, "method": "One abrupt interface between two stoichiometric slabs in vacuum, at 0 K, with the film strained to the substrate. Indices are on the axes of each space group's standard setting. Each crystal was relaxed beforehand in r²SCAN+rVV10 in VASP. The learned potential PET-MAD ranked its faces and endings, and with D3 chose the arrangement, and but for magnetic metals and some other magnets set the film's thinning and inner displacements and each slab's far face, which DFT holds as they are. r²SCAN+rVV10 in our DFT code (PAW, 480 eV, dipole correction) relaxed up to 6 Å on each side of the interface, and the same atoms of each slab alone, for up to three pairs of endings. The values are those of the pair with the highest work of separation less the cost of its two cuts, which is the potential's less what the bare slabs gain in DFT. Band edges are those of the unstrained bulk crystals in HSE06, plus any spin–orbit shift from r²SCAN in VASP, lined up by the atoms' potentials in each slab's middle, and followed to the interface along any field there.", "check_against_measurements": {"summary": "The barriers were compared with published measurements on 249 pairs, whatever face was measured and with a pair's two barriers related by its measured gap, and were 0.45 eV off for electrons and 0.53 for holes (root mean square), with the largest misses on wide gaps. Their differences between two substrates under one metal beat predicting none, though for electrons only narrowly without the gaps of over 5 eV, but those between two metals on one substrate didn't: they were 0.44 eV off against 0.38, though 70% of those measured at 0.2 eV or more had the right sign. The works were compared with those of 62 pairs, mostly from liquid drops on ceramics or glass and then raised by 28% (the median by which the solid metals' calculated surface energies exceed their liquids' measured surface tensions), and were 0.76 J/m² too high on average, most of all on nitrides, SiC and diamond, and their differences were worse than predicting none (1.04 against 0.54 J/m²). The dipole is unchecked. Where two metals' barriers were calculated to differ by 0.65 eV or more, the measured difference was typically a third of that, so a ranking of metals is the calculation's, and may not hold in real contacts. The 25 electron barriers that were calculated at 0.6 eV or less, with 1.5 eV or more for holes, were 0.5 eV too low on average. About a fifth of the library was added after this comparison: most of its magnets, ordered alloys and semimetals, every crystal of over 24 atoms, and those with Pr, Nd or a noble gas. Eleven electron barriers with those metals, seven of them Cr's, were then 0.77 eV off, or 0.43 without Cr on BN, which was 2.2 eV too low. Three more were stopped unfinished.", "properties": {"electron barrier": {"bar": "missed, with an error in a change of substrate of 0.63 eV, against a bar of 0.40 and 1.31 for predicting no change", "least_change_taken_as_resolved": "0.65 eV"}, "hole barrier": {"bar": "missed, with an error in a change of substrate of 0.80 eV, against a bar of 0.40 and 1.71 for predicting no change", "least_change_taken_as_resolved": "0.8 eV"}}, "failed": {"a barrier's change between two metals on one substrate": "an error of 0.44 eV, against a bar of 0.40 and 0.38 for predicting no change", "work of separation": "an error in a change of 1.04 J/m², against a bar of 0.45 and 0.54 for predicting no change"}}, "known_limit": "Against measurements of liquid metals on crystals with a gap, this method's works of separation did worse than predicting no change. They are those of ideal, clean faces, and can be many times the measured ones, above all on diamond, SiC and nitrides. Our DFT code often warns that a k-mesh, which is shifted off Γ, lacks the crystal's symmetry. For 107 bulk crystals with that warning, the HSE06 gaps were within 0.1 eV of VASP's. Its effect on the slabs is untested.", "warnings": ["The 4f electrons of Pr are held in the core, as for a trivalent atom, by pslibrary's PAW files with an added f projector that was set by agreement with VASP.", "Nothing tests how far the two crystals would react in time, or whether this interface could be grown. Other faces, endings or oxygen contents can give very different values."], "caution": "Some of these results are doubtful; see the notes after them.", "substrate": {"formula": "SiGe", "space_group": "F-43m", "lattice_lengths_A": [5.53, 5.53, 5.53], "face": "(110)", "cells_in_the_ending": 1, "outer_planes_before_relaxing": "SiGe, SiGe at 2.0 Å", "on_the_relaxed_bare_face": "each element's outermost atom lies at a depth of 0.0 Å for Ge and 0.8 Å for Si", "hse06_gap_eV": 1.01, "r2scan_rvv10_gap_without_spin_orbit_coupling_eV": 0.72, "spin_orbit_coupling_included": true, "bare_ionisation_energy_eV": 5.18, "bare_electron_affinity_eV": 4.17}, "film": {"formula": "PrPt2", "space_group": "Fd-3m", "lattice_lengths_A": [7.769, 7.769, 7.769], "face": "(110)", "cells_in_the_ending": 1, "outer_planes_before_relaxing": "Pt₂, Pr₂Pt₂ at 1.4 Å, Pt₂ at 2.7 Å", "on_the_relaxed_bare_face": "each element's outermost atom lies at a depth of 0.0 Å for Pr and 0.2 Å for Pt", "note": "The lattice lengths are the unstrained crystal's, and the bare levels the strained film's.", "bare_work_function_eV": 3.63}, "fit": "1 cell of PrPt₂(110) on 2 of SiGe(110), with [1-10] along [001], in 43.3 Å² and 82 atoms; the film is strained by +0.7% and +0.7% in the plane and −0.4% along its normal", "values": {"electron_barrier_eV": 0.81, "hole_barrier_eV": 0.2, "work_of_separation_J_per_m2": 2.87, "shortest_distance_across_A": 2.33, "interface_dipole_eV": -1.35}, "standard_errors": {"work_of_separation_J_per_m2": 0.13, "electron_barrier_eV": 0.04, "hole_barrier_eV": 0.04, "interface_dipole_eV": 0.11, "shortest_distance_across_A": 0.01}, "definitions": {"electron_barrier_eV": "The substrate's conduction edge less the Fermi level.", "hole_barrier_eV": "The Fermi level less the substrate's valence edge.", "work_of_separation_J_per_m2": "The energy to part the interface into two relaxed slabs, with the film still strained.", "shortest_distance_across_A": "The shortest distance between an atom of the substrate and one of the film.", "interface_dipole_eV": "How far joining raises the film's levels against the substrate's, from where a common vacuum level puts them.", "standard_errors": "Rough allowances for tied endings, a field in a slab, charge in r²SCAN's bands or a semimetal's gap on the k-mesh. They aren't statistical, and leave out the method's own error."}, "search": ["the learned potential PET-MAD, with D3's dispersion, relaxed 30 placings of 3 pairs of endings, and has a work of separation of 2.90 J/m² for this one", "SiGe ends, before relaxing and in one cell of its face, in SiGe, SiGe at 2.0 Å", "PrPt₂ ends, before relaxing and in one cell of its face, in Pt₂, Pr₂Pt₂ at 1.4 Å, Pt₂ at 2.7 Å", "the far face of SiGe, away from the interface, is capped with hydrogen, which the count of atoms includes", "the potential has no spin, and was given La in place of Pr"], "other_endings": ["in the same DFT with PrPt₂ ending in Pt, Pr₂Pt₂ at 1.4 Å, Pt₂ at 2.7 Å (the cut goes through a plane of Pt₂, and leaves it partly filled, with Pt), which ranks 0.18 J/m² behind: electron barrier 0.89 eV, hole barrier 0.12 eV, dipole −1.12 eV and work of separation 2.61 J/m², with a bare work function of 3.94 eV for PrPt₂ and Pt–Si nearest across (its joined cell's furthest atom, of Pr, moved 1.71 Å; less sure, for charge in r²SCAN's own bands, states deep in a bare slab's gap and a rearranged joined cell)", "in the same DFT with PrPt₂ ending in Pr₂Pt₂, Pt₂ at 1.4 Å, Pr₂Pt₂ at 2.7 Å, which ranks 0.64 J/m² behind: electron barrier 0.84 eV, hole barrier 0.16 eV, dipole −1.97 eV and work of separation 2.22 J/m², with a bare work function of 3.04 eV for PrPt₂ and Pt–Si nearest across (its joined cell's furthest atom, of Pr, moved 0.30 Å; less sure, for states deep in a bare slab's gap)", "another pair of endings ties with the first, in this ranking or in the potential's alone, so its values could have come first"], "bonding": "shortest distance across 2.33 Å (Pt–Si, the film's atom first); contacts within 1.17 times their covalent radii and 0.7 Å of both atoms' shortest: Pt–Si 9.2 per nm² at 2.33–2.58 Å, Pt–Ge 4.6 per nm² at 2.40–2.52 Å, Pr–Si 4.6 per nm² at 3.10–3.39 Å, Pr–Ge 2.3 per nm² at 3.20 Å", "structure": {"cell_A": [[0.0, 5.53, 0.0], [-7.821, 0.0, 0.0], [0.0, 0.0, 50.4]], "symbols": "Ge Si Ge Si Ge Si Ge Si Ge Si Ge Si Ge Si Ge Si Ge Si Ge Si Ge Si Ge Si H H Ge Si Ge Si Ge Si Ge Si Ge Si Ge Si Ge Si Ge Si Ge Si Ge Si Ge Si Ge Si H H Pr Pr Pt Pt Pt Pt Pr Pr Pt Pt Pt Pt Pr Pr Pt Pt Pt Pt Pr Pr Pt Pt Pt Pt Pr Pr Pt Pt Pt Pt", "substrate_atoms": 52, "positions_from_the_learned_potential_A": [[-1.95, 2.75, 8.05], [-7.81, 1.4, 8.03], [-3.9, 0.0, 9.97], [-1.95, 4.15, 9.97], [-1.95, 2.77, 11.92], [-3.91, 1.38, 11.92], [-3.91, 0.0, 13.88], [-1.96, 4.15, 13.88], [-1.96, 2.77, 15.83], [-3.91, 1.38, 15.83], [-3.91, 5.53, 17.79], [-1.96, 4.15, 17.79], [-1.96, 2.77, 19.74], [-3.91, 1.38, 19.74], [-3.91, 0.0, 21.7], [-1.96, 4.15, 21.7], [-1.96, 2.77, 23.65], [-3.91, 1.38, 23.65], [-3.96, 5.49, 25.59], [-1.93, 4.21, 25.54], [-2.01, 2.73, 27.36], [-3.95, 1.39, 27.47], [-3.37, 0.55, 29.62], [-2.14, 3.88, 29.41], [-1.95, 3.64, 6.8], [-7.81, 0.52, 6.83], [-5.86, 2.75, 8.05], [-3.9, 1.4, 8.03], [-7.81, 0.0, 9.97], [-5.86, 4.15, 9.97], [-5.86, 2.77, 11.92], [-7.82, 1.38, 11.92], [0.0, 0.0, 13.88], [-5.87, 4.15, 13.88], [-5.87, 2.77, 15.83], [0.0, 1.38, 15.83], [0.0, 5.53, 17.79], [-5.87, 4.15, 17.79], [-5.87, 2.77, 19.74], [0.0, 1.38, 19.74], [0.0, 0.0, 21.7], [-5.87, 4.15, 21.7], [-5.87, 2.77, 23.65], [0.0, 1.38, 23.65], [-7.77, 0.02, 25.6], [-5.88, 4.07, 25.7], [-5.82, 2.88, 27.84], [-7.81, 1.4, 27.58], [-0.11, 5.16, 29.22], [-4.68, 4.14, 30.24], [-5.86, 3.64, 6.8], [-3.9, 0.52, 6.83], [-7.65, 2.52, 43.6], [-2.19, 5.28, 43.6], [-4.91, 1.13, 43.1], [-4.91, 3.89, 43.1], [-7.15, 5.28, 42.46], [-2.68, 2.51, 42.45], [-3.88, 5.27, 40.67], [-5.94, 2.51, 40.66], [-0.99, 3.89, 40.82], [-1.0, 1.12, 40.82], [-2.92, 2.51, 39.41], [-6.89, 5.27, 39.41], [-0.02, 2.5, 38.03], [-1.97, 5.27, 38.02], [-4.91, 1.12, 38.02], [-4.91, 3.89, 38.02], [-6.86, 5.27, 36.65], [-2.95, 2.5, 36.66], [-3.96, 5.28, 35.29], [-6.18, 2.49, 34.93], [-1.02, 3.91, 35.34], [-1.03, 1.1, 35.33], [-2.83, 2.52, 33.92], [-6.87, 5.27, 33.93], [-7.32, 2.45, 30.68], [-1.79, 5.28, 32.43], [-4.78, 1.11, 32.68], [-4.78, 3.9, 32.65], [-6.68, 5.23, 31.26], [-2.93, 2.5, 31.13]], "relaxed_positions_A": [[-1.95, 2.75, 8.05], [-7.81, 1.4, 8.03], [-3.9, 0.0, 9.97], [-1.95, 4.15, 9.97], [-1.95, 2.77, 11.92], [-3.91, 1.38, 11.92], [-3.91, 0.0, 13.88], [-1.96, 4.15, 13.88], [-1.96, 2.77, 15.83], [-3.91, 1.38, 15.83], [-3.91, 5.53, 17.79], [-1.96, 4.15, 17.79], [-1.96, 2.77, 19.74], [-3.91, 1.38, 19.74], [-3.91, 0.0, 21.7], [-1.96, 4.15, 21.7], [-1.96, 2.77, 23.65], [-3.91, 1.38, 23.65], [-3.96, 5.49, 25.6], [-1.95, 4.21, 25.54], [-2.01, 2.75, 27.38], [-3.95, 1.39, 27.5], [-3.32, 0.57, 29.66], [-2.13, 3.86, 29.46], [-1.95, 3.64, 6.8], [-7.81, 0.52, 6.83], [-5.86, 2.75, 8.05], [-3.9, 1.4, 8.03], [-7.81, 0.0, 9.97], [-5.86, 4.15, 9.97], [-5.86, 2.77, 11.92], [-7.82, 1.38, 11.92], [0.0, 0.0, 13.88], [-5.87, 4.15, 13.88], [-5.87, 2.77, 15.83], [0.0, 1.38, 15.83], [0.0, 5.53, 17.79], [-5.87, 4.15, 17.79], [-5.87, 2.77, 19.74], [0.0, 1.38, 19.74], [0.0, 0.0, 21.7], [-5.87, 4.15, 21.7], [-5.87, 2.77, 23.65], [0.0, 1.38, 23.65], [-7.78, -0.01, 25.59], [-5.89, 4.07, 25.69], [-5.86, 2.87, 27.81], [-7.83, 1.38, 27.54], [-0.18, 5.26, 29.32], [-4.67, 4.21, 30.32], [-5.86, 3.64, 6.8], [-3.9, 0.52, 6.83], [-7.63, 2.54, 43.61], [-2.17, 5.3, 43.61], [-4.89, 1.15, 43.11], [-4.89, 3.92, 43.11], [-7.13, 5.3, 42.47], [-2.66, 2.53, 42.46], [-3.86, 5.3, 40.68], [-5.92, 2.53, 40.67], [-0.97, 3.91, 40.83], [-0.98, 1.15, 40.83], [-2.9, 2.53, 39.41], [-6.87, 5.29, 39.42], [-0.0, 2.53, 38.03], [-1.95, 5.3, 38.03], [-4.89, 1.15, 38.03], [-4.89, 3.91, 38.03], [-6.84, 5.3, 36.66], [-2.93, 2.53, 36.67], [-3.92, 5.31, 35.31], [-6.11, 2.52, 34.99], [-1.0, 3.93, 35.37], [-1.0, 1.13, 35.35], [-2.83, 2.56, 33.98], [-6.85, 5.3, 33.98], [-7.25, 2.53, 30.68], [-1.75, 5.35, 32.5], [-4.77, 1.15, 32.72], [-4.75, 3.94, 32.71], [-6.68, 5.31, 31.33], [-2.93, 2.53, 31.19]], "largest_force_eV_per_A": 0.049}, "notes_on_the_results": {"warnings": ["Alone, the slab of SiGe has states deep in its gap, as a face that isn't fully reconstructed does. Its bare levels, the dipole and the work may therefore be far from a real surface's, and so may the line-up where the crystals hardly bond.", "The joined cell has rearranged, moving an atom of Si in SiGe by 1.4 Å and an atom of Pr in PrPt₂ by 2.0 Å, and another search could end elsewhere.", "Alone, the slab of PrPt₂ has rearranged, moving an atom of Pr by 1.5 Å. Its bare levels are that slab's, and the work is measured against it."]}, "run_times": ["structure search with the learned potential PET-MAD and D3 (82 atoms): 176 s on 16 vCPUs (AMD EPYC).", "r²SCAN+rVV10 potentials and edges of a bulk crystal in our DFT code (2 atoms): 3 s on 16 vCPUs (AMD EPYC).", "HSE06 band edges of a bulk crystal in our DFT code (2 atoms): 4 s on 16 vCPUs (AMD EPYC).", "r²SCAN+rVV10 relaxation of a slab in our DFT code, 7 runs (30 to 82 atoms): 30 to 376 s each on 16 vCPUs (AMD EPYC, Intel Xeon).", "r²SCAN+rVV10 single point of a slab in our DFT code, 7 runs (30 to 82 atoms): 58 to 256 s each on 16 vCPUs (AMD EPYC, Intel Xeon)."]}